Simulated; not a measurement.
{"material": "P6₃/mmc Ta₂AlC(0001) on P6₃/m AcCl₃(10-10)", "family": "metals on semiconductors and insulators", "design": {"substrate": "AcCl3", "film": "Ta2AlC", "fit": 1}, "method": "One abrupt interface between two stoichiometric slabs in vacuum, at 0 K, with the film strained to the substrate. Indices are on the axes of each space group's standard setting. Each crystal was relaxed beforehand in r²SCAN+rVV10 in VASP. The learned potential PET-MAD ranked its faces and endings, and with D3 chose the arrangement, and but for magnetic metals and some other magnets set the film's thinning and inner displacements and each slab's far face, which DFT holds as they are. r²SCAN+rVV10 in our DFT code (PAW, 480 eV, dipole correction) relaxed up to 6 Å on each side of the interface, and the same atoms of each slab alone, for up to three pairs of endings. The values are those of the pair with the highest work of separation less the cost of its two cuts, which is the potential's less what the bare slabs gain in DFT. Band edges are those of the unstrained bulk crystals in HSE06, plus any spin–orbit shift from r²SCAN in VASP, lined up by the atoms' potentials in each slab's middle, and followed to the interface along any field there.", "check_against_measurements": {"summary": "The barriers were compared with published measurements on 249 pairs, whatever face was measured and with a pair's two barriers related by its measured gap, and were 0.45 eV off for electrons and 0.53 for holes (root mean square), with the largest misses on wide gaps. Their differences between two substrates under one metal beat predicting none, though for electrons only narrowly without the gaps of over 5 eV, but those between two metals on one substrate didn't: they were 0.44 eV off against 0.38, though 70% of those measured at 0.2 eV or more had the right sign. The works were compared with those of 62 pairs, mostly from liquid drops on ceramics or glass and then raised by 28% (the median by which the solid metals' calculated surface energies exceed their liquids' measured surface tensions), and were 0.76 J/m² too high on average, most of all on nitrides, SiC and diamond, and their differences were worse than predicting none (1.04 against 0.54 J/m²). The dipole is unchecked. Where two metals' barriers were calculated to differ by 0.65 eV or more, the measured difference was typically a third of that, so a ranking of metals is the calculation's, and may not hold in real contacts. The 25 electron barriers that were calculated at 0.6 eV or less, with 1.5 eV or more for holes, were 0.5 eV too low on average. About a fifth of the library was added after this comparison: most of its magnets, ordered alloys and semimetals, every crystal of over 24 atoms, and those with Pr, Nd or a noble gas. Eleven electron barriers with those metals, seven of them Cr's, were then 0.77 eV off, or 0.43 without Cr on BN, which was 2.2 eV too low. Three more were stopped unfinished.", "properties": {"electron barrier": {"bar": "missed, with an error in a change of substrate of 0.63 eV, against a bar of 0.40 and 1.31 for predicting no change", "least_change_taken_as_resolved": "0.65 eV"}, "hole barrier": {"bar": "missed, with an error in a change of substrate of 0.80 eV, against a bar of 0.40 and 1.71 for predicting no change", "least_change_taken_as_resolved": "0.8 eV"}}, "failed": {"a barrier's change between two metals on one substrate": "an error of 0.44 eV, against a bar of 0.40 and 0.38 for predicting no change", "work of separation": "an error in a change of 1.04 J/m², against a bar of 0.45 and 0.54 for predicting no change"}}, "known_limit": "Against measurements of liquid metals on crystals with a gap, this method's works of separation did worse than predicting no change. They are those of ideal, clean faces, and can be many times the measured ones, above all on diamond, SiC and nitrides.", "warnings": ["Nothing tests how far the two crystals would react in time, or whether this interface could be grown. Other faces, endings or oxygen contents can give very different values."], "caution": "Some of these results are doubtful; see the notes after them.", "substrate": {"formula": "AcCl3", "space_group": "P6_3/m", "lattice_lengths_A": [7.61, 7.61, 4.552], "face": "(10-10)", "cells_in_the_ending": 1, "outer_planes_before_relaxing": "Cl, AcCl at 1.5 Å, Cl at 2.0 Å", "on_the_relaxed_bare_face": "each element's outermost atom lies at a depth of 0.0 Å for Cl and 1.7 Å for Ac", "hse06_gap_eV": 6.28, "r2scan_rvv10_gap_without_spin_orbit_coupling_eV": 5.55, "spin_orbit_coupling_included": true, "bare_ionisation_energy_eV": 8.66, "bare_electron_affinity_eV": 2.38}, "film": {"formula": "Ta2AlC", "space_group": "P6_3/mmc", "lattice_lengths_A": [3.068, 3.068, 13.912], "face": "(0001)", "cells_in_the_ending": 1, "outer_planes_before_relaxing": "Ta, C at 1.3 Å, Ta at 2.5 Å", "on_the_relaxed_bare_face": "each element's outermost atom lies at a depth of 0.0 Å for Ta, 1.3 Å for C and 4.8 Å for Al", "note": "The lattice lengths are the unstrained crystal's, and the bare levels the strained film's.", "bare_work_function_eV": 5.25}, "fit": "9 cells of Ta₂AlC(0001) on 2 of AcCl₃(10-10), with [11-20] along [1-213], in 69.3 Å² and 120 atoms; the film is strained by −1.1% and −4.5% in the plane and +2.3% along its normal", "values": {"electron_barrier_eV": 1.83, "hole_barrier_eV": 4.45, "work_of_separation_J_per_m2": 0.93, "shortest_distance_across_A": 2.54, "interface_dipole_eV": 1.03}, "standard_errors": {}, "definitions": {"electron_barrier_eV": "The substrate's conduction edge less the Fermi level.", "hole_barrier_eV": "The Fermi level less the substrate's valence edge.", "work_of_separation_J_per_m2": "The energy to part the interface into two relaxed slabs, with the film still strained.", "shortest_distance_across_A": "The shortest distance between an atom of the substrate and one of the film.", "interface_dipole_eV": "How far joining raises the film's levels against the substrate's, from where a common vacuum level puts them."}, "search": ["the learned potential PET-MAD, with D3's dispersion, relaxed 32 placings of 2 pairs of endings, and has a work of separation of 1.35 J/m² for this one", "AcCl₃ ends, before relaxing and in one cell of its face, in Cl, AcCl at 1.5 Å, Cl at 2.0 Å", "Ta₂AlC ends, before relaxing and in one cell of its face, in Ta, C at 1.3 Å, Ta at 2.5 Å"], "other_endings": ["in the same DFT with Ta₂AlC ending in Al, Ta at 2.2 Å, which ranks 0.68 J/m² behind: electron barrier 1.74 eV, hole barrier 4.54 eV, dipole +0.18 eV and work of separation 0.32 J/m², with a bare work function of 4.30 eV for Ta₂AlC and Al–Cl nearest across (its joined cell's furthest atom, of Cl, moved 0.43 Å)"], "bonding": "shortest distance across 2.54 Å (Ta–Cl, the film's atom first); contacts within 1.17 times their covalent radii and 0.7 Å of both atoms' shortest: Ta–Cl 10.1 per nm² at 2.54–3.01 Å, Ta–Ac 2.9 per nm² at 3.85–3.86 Å", "structure": {"cell_A": [[4.552, 7.61, 0.0], [-4.552, 7.61, 0.0], [0.0, 0.0, 46.08]], "symbols": "Cl Cl Ac Cl Cl Ac Cl Cl Cl Cl Ac Cl Cl Ac Cl Cl Cl Cl Ac Cl Cl Ac Cl Cl Cl Cl Ac Cl Cl Ac Cl Cl Cl Cl Ac Cl Cl Ac Cl Cl Cl Cl Ac Cl Cl Ac Cl Cl Al Ta C Ta Al Ta C Ta Al Ta C Ta Al Ta C Ta Al Ta C Ta Al Ta C Ta Al Ta C Ta Al Ta C Ta Al Ta C Ta Al Ta C Ta Al Ta C Ta Al Ta C Ta Al Ta C Ta Al Ta C Ta Al Ta C Ta Al Ta C Ta Al Ta C Ta Al Ta C Ta", "substrate_atoms": 48, "positions_from_the_learned_potential_A": [[1.14, 4.81, 6.92], [-3.42, 9.42, 8.25], [-1.14, 11.47, 8.61], [3.42, 6.85, 8.82], [1.14, 4.59, 10.46], [1.13, 7.62, 10.66], [-1.13, 9.62, 10.97], [3.41, 6.41, 12.25], [-3.41, 8.81, 13.4], [1.14, 5.6, 14.79], [-1.14, 7.61, 15.02], [-1.14, 10.61, 15.37], [-3.41, 8.42, 16.87], [1.14, 3.8, 17.22], [3.41, 5.81, 17.44], [-1.14, 10.21, 18.84], [1.14, 5.0, 19.99], [-3.43, 9.41, 21.4], [-1.14, 11.44, 21.54], [3.41, 6.85, 22.04], [1.18, 4.56, 23.35], [1.09, 7.61, 23.93], [-1.13, 9.71, 24.09], [3.42, 5.88, 25.31], [1.14, 12.42, 6.92], [1.14, 9.42, 8.25], [-1.14, 3.86, 8.61], [-1.14, 6.85, 8.82], [1.14, 12.2, 10.46], [-3.42, 7.62, 10.66], [-1.13, 2.01, 10.97], [-1.14, 6.41, 12.25], [1.14, 8.81, 13.4], [1.14, 13.21, 14.79], [3.41, 7.61, 15.02], [-1.14, 3.0, 15.37], [1.14, 8.42, 16.87], [1.14, 11.41, 17.22], [-1.14, 5.81, 17.44], [-1.14, 2.61, 18.84], [1.14, 12.61, 19.99], [1.16, 9.42, 21.4], [-1.14, 3.76, 21.6], [-1.14, 6.76, 22.08], [1.11, 12.19, 23.34], [-3.37, 7.63, 23.93], [3.41, 9.5, 24.4], [-1.14, 5.03, 25.34], [0.38, 12.72, 39.16], [0.38, 14.42, 36.91], [3.42, 5.98, 35.62], [0.38, 12.75, 34.33], [0.38, 14.46, 32.07], [0.38, 12.75, 29.82], [3.42, 5.96, 28.52], [0.38, 14.42, 27.24], [1.9, 10.18, 39.16], [1.9, 11.88, 36.91], [0.38, 11.05, 35.62], [1.9, 10.21, 34.33], [1.9, 11.92, 32.07], [1.91, 10.21, 29.8], [0.38, 11.05, 28.54], [1.89, 11.89, 27.24], [3.41, 7.65, 39.16], [3.41, 9.35, 36.91], [1.9, 8.51, 35.62], [3.41, 7.68, 34.33], [3.41, 9.39, 32.07], [3.42, 7.68, 29.8], [1.9, 8.52, 28.49], [3.41, 9.33, 27.1], [-2.66, 7.65, 39.16], [-2.66, 9.35, 36.91], [0.38, 0.9, 35.62], [-2.66, 7.68, 34.33], [-2.66, 9.39, 32.07], [-2.65, 7.67, 29.81], [0.38, 0.91, 28.48], [-2.64, 9.34, 27.25], [-1.14, 5.11, 39.16], [-1.14, 6.81, 36.91], [-2.65, 5.98, 35.62], [-1.14, 5.14, 34.33], [-1.14, 6.85, 32.07], [-1.14, 5.14, 29.81], [-2.65, 5.97, 28.51], [-1.14, 6.83, 27.19], [0.38, 2.58, 39.16], [0.38, 4.27, 36.91], [-1.14, 3.44, 35.62], [0.38, 2.6, 34.33], [0.38, 4.31, 32.07], [0.37, 2.6, 29.8], [-1.13, 3.42, 28.46], [0.4, 4.27, 27.24], [-1.14, 10.18, 39.16], [-1.14, 11.88, 36.91], [1.9, 3.44, 35.62], [-1.14, 10.21, 34.33], [-1.14, 11.92, 32.07], [-1.14, 10.21, 29.83], [1.91, 3.44, 28.54], [-1.13, 11.86, 27.27], [0.38, 7.65, 39.16], [0.38, 9.35, 36.91], [-1.14, 8.51, 35.62], [0.38, 7.68, 34.33], [0.38, 9.39, 32.07], [0.38, 7.67, 29.81], [-1.13, 8.51, 28.53], [0.37, 9.34, 27.25], [1.9, 5.11, 39.16], [1.9, 6.81, 36.91], [0.38, 5.98, 35.62], [1.9, 5.14, 34.33], [1.9, 6.85, 32.07], [1.9, 5.14, 29.82], [0.38, 5.97, 28.51], [1.9, 6.81, 27.24]], "relaxed_positions_A": [[1.14, 4.81, 6.92], [-3.42, 9.42, 8.25], [-1.14, 11.47, 8.61], [3.42, 6.85, 8.82], [1.14, 4.59, 10.46], [1.13, 7.62, 10.66], [-1.13, 9.62, 10.97], [3.41, 6.41, 12.25], [-3.41, 8.81, 13.4], [1.14, 5.6, 14.79], [-1.14, 7.61, 15.02], [-1.14, 10.61, 15.37], [-3.41, 8.42, 16.87], [1.14, 3.8, 17.22], [3.41, 5.81, 17.44], [-1.14, 10.21, 18.84], [1.14, 5.0, 19.99], [-3.45, 9.39, 21.44], [-1.14, 11.42, 21.57], [3.42, 6.81, 22.09], [1.19, 4.6, 23.39], [1.11, 7.61, 23.95], [-1.14, 9.62, 23.97], [3.42, 5.95, 25.41], [1.14, 12.42, 6.92], [1.14, 9.42, 8.25], [-1.14, 3.86, 8.61], [-1.14, 6.85, 8.82], [1.14, 12.2, 10.46], [-3.42, 7.62, 10.66], [-1.13, 2.01, 10.97], [-1.14, 6.41, 12.25], [1.14, 8.81, 13.4], [1.14, 13.21, 14.79], [3.41, 7.61, 15.02], [-1.14, 3.0, 15.37], [1.14, 8.42, 16.87], [1.14, 11.41, 17.22], [-1.14, 5.81, 17.44], [-1.14, 2.61, 18.84], [1.14, 12.61, 19.99], [1.17, 9.39, 21.44], [-1.14, 3.77, 21.63], [-1.14, 6.75, 22.13], [1.09, 12.21, 23.39], [-3.38, 7.61, 23.95], [3.42, 9.52, 24.23], [-1.13, 4.99, 25.44], [0.38, 12.72, 39.22], [0.38, 14.42, 36.97], [3.42, 5.97, 35.68], [0.38, 12.75, 34.39], [0.38, 14.46, 32.13], [0.39, 12.72, 29.87], [3.42, 5.95, 28.58], [0.38, 14.44, 27.33], [1.9, 10.18, 39.22], [1.9, 11.88, 36.97], [0.39, 11.05, 35.68], [1.9, 10.21, 34.39], [1.9, 11.92, 32.13], [1.91, 10.19, 29.85], [0.38, 11.02, 28.59], [1.87, 11.89, 27.33], [3.42, 7.65, 39.22], [3.42, 9.34, 36.97], [1.9, 8.51, 35.68], [3.42, 7.67, 34.39], [3.42, 9.38, 32.13], [3.42, 7.65, 29.87], [1.91, 8.51, 28.58], [3.42, 9.32, 27.24], [-2.65, 7.65, 39.22], [-2.65, 9.34, 36.97], [0.39, 0.9, 35.68], [-2.65, 7.67, 34.39], [-2.65, 9.38, 32.13], [-2.64, 7.65, 29.86], [0.37, 0.9, 28.58], [-2.67, 9.33, 27.32], [-1.13, 5.11, 39.22], [-1.13, 6.81, 36.97], [-2.65, 5.97, 35.68], [-1.13, 5.14, 34.39], [-1.13, 6.85, 32.13], [-1.13, 5.11, 29.87], [-2.65, 5.96, 28.57], [-1.13, 6.81, 27.29], [0.38, 2.57, 39.22], [0.38, 4.27, 36.97], [-1.13, 3.44, 35.68], [0.38, 2.6, 34.39], [0.38, 4.31, 32.13], [0.38, 2.58, 29.85], [-1.13, 3.42, 28.53], [0.41, 4.28, 27.33], [-1.13, 10.18, 39.22], [-1.13, 11.88, 36.97], [1.9, 3.44, 35.68], [-1.13, 10.21, 34.39], [-1.13, 11.92, 32.13], [-1.13, 10.18, 29.88], [1.91, 3.41, 28.59], [-1.13, 11.87, 27.35], [0.38, 7.65, 39.22], [0.38, 9.34, 36.97], [-1.13, 8.51, 35.68], [0.38, 7.67, 34.39], [0.38, 9.38, 32.13], [0.38, 7.65, 29.86], [-1.13, 8.5, 28.57], [0.4, 9.33, 27.32], [1.9, 5.11, 39.22], [1.9, 6.81, 36.97], [0.39, 5.97, 35.68], [1.9, 5.14, 34.39], [1.9, 6.85, 32.13], [1.9, 5.11, 29.87], [0.38, 5.96, 28.57], [1.9, 6.83, 27.33]], "largest_force_eV_per_A": 0.049}, "notes_on_the_results": {"warnings": ["The joined cell has rearranged, moving an atom of Cl in AcCl₃ by 1.4 Å, and another search could end elsewhere."]}, "run_times": ["structure search with the learned potential PET-MAD and D3 (120 atoms): 161 s on 16 vCPUs (AMD EPYC).", "r²SCAN+rVV10 potentials and edges of a bulk crystal in our DFT code (8 atoms): 9 s on 16 vCPUs (Intel Xeon).", "HSE06 band edges of a bulk crystal in our DFT code (8 atoms): 82 s on 16 vCPUs (AMD EPYC).", "r²SCAN+rVV10 relaxation of a slab in our DFT code, 4 runs (48 to 120 atoms): 150 to 3,745 s each on 16 vCPUs (Intel Xeon).", "r²SCAN+rVV10 single point of a slab in our DFT code, 3 runs (48 to 120 atoms): 194 to 2,492 s each on 16 vCPUs (Intel Xeon).", "r²SCAN+rVV10 relaxation of a slab in our DFT code, 2 runs (72 atoms): 99 to 113 s each on 16 vCPUs (Intel Xeon).", "r²SCAN+rVV10 single point of a slab in our DFT code, 2 runs (72 atoms): 85 to 110 s each on 16 vCPUs (Intel Xeon)."]}